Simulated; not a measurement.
{"formula": "CaN", "space_group": "C2/m", "property": "phonon spectrum", "method": {"name": "harmonic phonons by finite displacements in r²SCAN", "program": "The DFT code for the forces and phonopy 4.13 for the dynamical matrices, with our own scripts for the force constants, their interpolation and the sums", "known_error": "In our tests of r²SCAN on magnetic insulators, mostly with a U, the highest optical frequency at Γ, without any longitudinal shift, was typically 1% from the measured one and at worst 35% (17 crystals), and the entropy, which lacks the spins' part, up to 22% too low (4). Those tests had phonopy's usual interpolation, and not this one, which hasn't been tested against measurement. It's least sure for the softest sound waves, which it can make too stiff or too soft, and so for the displacements, above all in layers, chains or molecules."}, "notes": ["The force constants are from frozen waves at 8 distinct wavevectors, on a superlattice that is at least 7 Å across.", "Its magnetic state has less symmetry than its space group, as has any distortion that comes with it, which can split modes, and where it makes two kinds of one named point, the softer is listed.", "On a superlattice under 10 Å across the displacements may be off by 5% or more, since it has few of the long waves on which they rest.", "The sums over the modes are given whether or not the crystal survives to each temperature, and leave out anharmonicity, thermal expansion and the spins' part.", "An instability between the calculated wavevectors could be missed, as could a weak one to a uniform strain.", "The Debye temperature is that of a Debye spectrum with the same mean frequency, and can lie far from the usual one, which rests on the sound waves.", "Wavevectors q are in the reciprocal axes of the conventional cell.", "The remaining notes are on the crystal's structure and ground state.", "r²SCAN can choose the wrong magnetic order, or give one to a crystal that really has none."], "caution": "Some of these results are doubtful; see the notes after them.", "structure": {"cell": {"a": 12.659, "b": 3.552, "c": 6.264, "beta": 94.73}, "sites": [["Ca", "4i", 0.1455, 0, 0.4135], ["Ca", "4i", 0.3414, 0, 0.1143], ["N", "4i", 0.2589, 0, 0.7522], ["N", "4i", 0.4761, 0, 0.4093]], "relaxed_in": "r²SCAN", "starting_structure": "a guess, made by putting other elements into another crystal's structure, and relaxing or resizing it with learned potentials"}, "values": {"has_imaginary_modes": false, "highest_frequency_cm-1": 1498, "optical_frequencies_at_gamma_cm-1": [159, 168, 178, 180, 184, 197, 198, 223, 275, 288, 296, 320, 320, 340, 343, 344, 348, 349, 459, 486, 1498], "frequencies_at_zone_boundary_cm-1": {"q = (1, 0, 0)": [58, 81, 125, 136, 141, 167, 173, 181, 201, 210, 231, 247, 288, 300, 318, 320, 334, 343, 344, 349, 390, 489, 507, 1497], "q = (0, 0, 1/2)": [58, 89, 117, 126, 152, 186, 186, 200, 206, 213, 219, 238, 265, 273, 320, 321, 344, 345, 348, 394, 412, 481, 481, 1495], "q = (1, 0, 1/2)": [77, 118, 119, 120, 144, 166, 171, 193, 199, 211, 220, 262, 278, 293, 318, 321, 329, 345, 348, 402, 411, 471, 484, 1488], "q = (1/2, 1/2, 1/2)": [133, 170, 172, 176, 178, 186, 197, 213, 221, 226, 269, 275, 286, 291, 300, 318, 319, 332, 347, 356, 357, 489, 490, 1432], "q = (1/2, 1/2, 0)": [143, 167, 173, 181, 182, 201, 212, 216, 233, 237, 258, 263, 279, 280, 304, 316, 337, 341, 347, 376, 377, 476, 477, 1438]}, "dispersion_cm-1": {"(ζ, 0, 0)": {"ζ = 0": [0, 0, 0, 159, 168, 178, 180, 184, 197, 198, 223, 275, 288, 296, 320, 320, 340, 343, 344, 348, 349, 459, 486, 1498], "ζ = 1/4*": [21, 25, 43, 157, 167, 177, 178, 182, 198, 201, 226, 276, 282, 298, 318, 320, 342, 344, 345, 349, 351, 467, 486, 1498], "ζ = 1/2*": [39, 49, 83, 151, 160, 171, 176, 180, 199, 206, 230, 268, 281, 300, 315, 320, 341, 343, 344, 349, 367, 485, 487, 1498], "ζ = 3/4*": [52, 71, 112, 144, 145, 168, 173, 181, 200, 209, 231, 253, 286, 301, 317, 320, 337, 343, 344, 349, 384, 488, 501, 1497], "ζ = 1": [58, 81, 125, 136, 141, 167, 173, 181, 201, 210, 231, 247, 288, 300, 318, 320, 334, 343, 344, 349, 390, 489, 507, 1497]}, "(0, ζ, 0)": {"ζ = 0": [0, 0, 0, 159, 168, 178, 180, 184, 197, 198, 223, 275, 288, 296, 320, 320, 340, 343, 344, 348, 349, 459, 486, 1498], "ζ = 1/4*": [78, 98, 144, 175, 180, 194, 201, 206, 214, 221, 251, 271, 275, 290, 310, 318, 327, 340, 353, 407, 415, 423, 448, 1468], "ζ = 1/2*": [152, 157, 174, 180, 183, 204, 208, 222, 232, 236, 256, 267, 269, 287, 303, 317, 336, 341, 348, 376, 377, 476, 477, 1437], "ζ = 3/4*": [115, 130, 143, 163, 179, 192, 196, 200, 225, 230, 245, 253, 274, 281, 306, 321, 323, 351, 364, 410, 416, 440, 450, 1466], "ζ = 1": [58, 81, 125, 136, 141, 167, 173, 181, 201, 210, 231, 247, 288, 300, 318, 320, 334, 343, 344, 349, 390, 489, 507, 1497]}, "(0, 0, ζ)": {"ζ = 0": [0, 0, 0, 159, 168, 178, 180, 184, 197, 198, 223, 275, 288, 296, 320, 320, 340, 343, 344, 348, 349, 459, 486, 1498], "ζ = 1/8*": [22, 28, 50, 154, 157, 180, 185, 189, 198, 199, 223, 273, 283, 293, 320, 321, 341, 344, 348, 349, 362, 457, 489, 1498], "ζ = 1/4*": [41, 54, 96, 142, 142, 182, 186, 199, 201, 202, 222, 262, 277, 284, 320, 321, 344, 345, 349, 362, 396, 451, 496, 1496], "ζ = 3/8*": [54, 77, 128, 128, 136, 184, 186, 199, 205, 211, 219, 247, 270, 275, 320, 321, 344, 345, 349, 381, 417, 457, 495, 1495], "ζ = 1/2": [58, 89, 117, 126, 152, 186, 186, 200, 206, 213, 219, 238, 265, 273, 320, 321, 344, 345, 348, 394, 412, 481, 481, 1495]}}, "density_of_states": {"bin_width_cm-1": 100, "percent_of_modes": [4, 26, 29, 27, 11, 0, 0, 0, 0, 0, 0, 0, 0, 0, 4]}, "mean_frequency_cm-1": 318, "mean_frequency_by_element_cm-1": {"Ca": 217, "N": 418}, "debye_temperature_of_the_mean_frequency_K": 609, "widest_gap_cm-1": 925, "branch_groups": [{"branches": 23, "range_cm-1": [0, 507], "kinetic_energy_percent": {"Ca": 52, "N": 48}}, {"branches": 1, "range_cm-1": [1432, 1498], "kinetic_energy_percent": {"N": 100}}], "zero_point_energy_meV_per_atom": 59.1, "vibrational_free_energy_meV_per_atom": {"50 K": 59, "100 K": 58, "200 K": 48, "298 K": 30, "600 K": -65, "1000 K": -246}, "vibrational_entropy_J_per_K_mol_atoms": {"50 K": 0.9, "100 K": 4.6, "200 K": 14.0, "298 K": 21.6, "600 K": 37.2, "1000 K": 49.4}, "isochoric_heat_capacity_J_per_K_mol_atoms": {"50 K": 2.4, "100 K": 9.1, "200 K": 17.5, "298 K": 20.6, "600 K": 23.4, "1000 K": 24.3}, "isochoric_specific_heat_at_298_K_J_per_g_K": 0.762, "mean_on_site_force_constant_N_per_m": {"Ca": 124, "N": 234}, "rms_displacement_along_one_axis_at_298_K_Å": {"Ca": 0.084, "N": 0.097}, "rms_displacement_along_one_axis_at_0_K_Å": {"Ca": 0.048, "N": 0.064}, "rms_displacement_by_axis_at_298_K_Å": {"Ca": {"a": 0.086, "b": 0.083, "c": 0.082}, "N": {"a": 0.097, "b": 0.099, "c": 0.095}}}, "ground_state": {"method": "r²SCAN", "program": "dft", "energy_above_hull_meV_per_atom": 0, "magnetic_order": "antiferromagnetic"}, "notes_on_the_results": {"notes": ["For the interpolation, each force constant is shared among its pair's periodic images, with weights that fall as the seventh power of their distance, and the shares are then adjusted to meet Born and Huang's conditions of rotational invariance and zero stress. That leaves the modes at the superlattice's own wavevectors as they were calculated.", "No Born charges could be had, so the LO–TO splitting is left out near Γ, and the top of each band of modes may be too low. So may the highest frequency, and any gap between the bands may be too wide or not be real.", "The zone's boundary is listed only where a wave doubles the cell. The softest mode there has 85% of its kinetic energy on Ca and 15% on N, and moves the atoms mostly along b.", "The forces are those of its calculated antiferromagnetic order at 0 K.", "The dispersion's lines are in the reciprocal axes of the conventional cell, and run from Γ up to the wave that doubles the primitive cell. A point with * is interpolated, which is least sure for the lowest branches, and can make a real mode imaginary, or an imaginary one real. On a superlattice under 10 Å across, a low mode with * can be off by half or more, as one was in our test of HfVGe. The moments make some equivalent directions unlike. Each line is only one of those, and its indices don't say which. Without the LO–TO splitting, its longitudinal modes may be too low at ζ = 0, and any interpolated point is less sure.", "The remaining notes are on the crystal's structure and ground state.", "Where a spin is spread over several atoms, as here, the gap in r²SCAN was typically about half of HSE06's in our tests."]}, "run_times": {"this_property": ["r²SCAN single point, 109 runs (spin-polarised): from 16 s (16 atoms, 192 k-points) to 58 s (32 atoms, 96 k-points) on 16 vCPUs (AMD EPYC), summing to 71 min.", "PBEsol single point (16 atoms, 36 k-points, spin-polarised): 11 s on 4 vCPUs (AMD EPYC).", "PBEsol single point (16 atoms, 150 k-points, spin-polarised): 13 s on 16 vCPUs (AMD EPYC).", "PBEsol relaxation, 2 runs (16 atoms, spin-polarised): 12 s (64 k-points, 6 steps) and 22 s (150 k-points, 3 steps) on 16 vCPUs (AMD EPYC).", "PBEsol single point with band energies, 3 runs (16 atoms, 150 k-points, spin-polarised): from 14 s (bands at 15 k-points) to 24 s (bands at 260 k-points) on 16 vCPUs (AMD EPYC), summing to 54 s.", "phonopy, phonon spectrum and thermal properties from given force constants (8 atoms): 2 s on 4 vCPUs (Intel Xeon).", "phonopy, phonon spectrum and thermal properties from given force constants (8 atoms): 3 s on 1 vCPU (Intel Xeon).", "phonopy, phonon density of states from given force constants (8 atoms): 1 s on 1 vCPU (Intel Xeon).", "phonopy, phonon dispersion from given force constants (8 atoms): 1 s on 1 vCPU (Intel Xeon).", "Together these used 19 vCPU-hours."]}}